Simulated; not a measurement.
{"property": "nucleation of a metal on a surface: a small cluster, flat against heaped", "metal": "Pd", "atoms": 3, "substrate": "hydroxylated α-Al₂O₃(0001), with 15.3 bridging OH per nm²", "series": ["Pd clusters on hydroxylated α-Al₂O₃(0001), with 15.3 bridging OH per nm², by the number of atoms", "Clusters of 3 atoms on hydroxylated α-Al₂O₃(0001), with 15.3 bridging OH per nm², by the metal", "Clusters of 3 Pd atoms, by the substrate"], "slab": "The slab was cut from the bulk crystal, with 4 Al–O₃–Al layers, of which the lowest is held. Each outer Al was replaced by three H. Its back is bare and relaxed. Its cell has 154 atoms.", "method": "Plane-wave PAW DFT, with a dipole correction, a 2×2 k-mesh and 0.03 eV of Gaussian smearing, from which the energies are extrapolated to none. r²SCAN+rVV10 (cutoff 570 eV) chose the structures. PBEsol (510 eV) and rev-vdW-DF2 (510 eV) relaxed those again wherever they give a value, with no wider search. All are on r²SCAN+rVV10's lattice. In the DFT code each final energy had a search for lower electronic states with collinear spins, which doesn't try every magnetic order. There is no spin–orbit, zero-point or thermal term, and no vibrations were calculated. The free atom is in each method's lowest state, which needn't be the real atom's.", "search": "The learned potentials PET-MAD-S v1.6.0 and PET-OMat-S v1.0.0 (with D3) and a third one relaxed 390 random, grown and altered starts, and any that split or came within 4.3 Å of its periodic image was dropped. r²SCAN+rVV10 at 450 eV on a 1×1 k-mesh shifted off Γ began to relax 16 of their low structures, and went on with 8, of which 5 had the full settings. A potential also chose some of the relaxations' steps, but every structure here ends on DFT's own forces (at most 0.06 eV/Å, or 0.08 in the other relaxed methods).", "definitions": "A cluster is heaped if an atom sits on top of others, or stands over 1.2 Å above one and clearly further from the slab, so an upright one counts. Any other is called flat, and can be tilted, puckered or even three-dimensional. Either may be a saddle. One under which a bond of the slab has parted counts apart, as reacted. Reactions, alloying and defects weren't searched for. But for their difference, the energies are of the lower of flat and heaped, and a positive binding is a gain.", "known_errors": "This method missed our own marks against measurements. In r²SCAN+rVV10, dimers' binding on metals had a median error of 47% (0.09 eV; always guessing the measured median gives 34%), too strong in 6 of 14, with the right sign in 10 of 11 changes over 0.1 eV. Lone atoms' binding, nearly all on metals, had a median error of 26% (0.53 eV; always guessing the measured median gives 15%), too strong in 21 of 26, with the right sign in 48 of 62 changes over 0.1 eV. Whether the flat cluster of six is the lower gave the observed wetting in 50 of 59 pairs, and wrongly said 'wets' in 9 and 'does not wet' in 0, while guessing that metals alone are wetted gets 50. No nitride, silica or passivated face was among these. A search of twice the effort from another seed, on 25 random pairs of this sort, ended over 0.1 eV lower for 8 of 129 structures and as much higher for 1 (by at most 1.2 eV, or 11% of that one's binding against free atoms). It found 6 forms that the first hadn't, and missed 3. With a denser mesh (and a metal one layer thicker) or a wider sheet, the binding per atom of 12 clusters of four against free atoms moved by at most 0.09 eV (2%). Heaped less flat moved by at most 0.11 eV (10% of its mean size), but for one case whose new search missed the lowest heap, by 2.0 eV.", "doubts": ["Bulk Pd is magnetic in r²SCAN+rVV10, which the real metal isn't.", "Some of these results are doubtful; see the notes after them."], "note": "Its flat form's atoms differ in height by 1.2 Å, so that form isn't a level layer.", "energies_eV": {"heaped less flat, for the whole cluster (positive if flat is lower)": {"r²SCAN+rVV10": -0.13, "PBEsol": -0.34, "rev-vdW-DF2": -0.24}, "binding per atom, against lone adatoms": {"r²SCAN+rVV10": 0.66, "PBEsol": 0.7, "rev-vdW-DF2": 0.59}, "binding of the last atom, against a lone adatom": {"r²SCAN+rVV10": 1.66, "PBEsol": 1.81, "rev-vdW-DF2": 1.62}, "energy per atom over the bulk metal": {"r²SCAN+rVV10": 2.4, "PBEsol": 2.42, "rev-vdW-DF2": 2.22}, "binding per atom, against free atoms": {"r²SCAN+rVV10": 2.04, "PBEsol": 2.03, "rev-vdW-DF2": 1.81}}, "agreement_on_the_sign": {"heaped less flat, for the whole cluster (positive if flat is lower)": "all 3 methods agree", "binding per atom, against lone adatoms": "all 3 methods agree"}, "structures_in_r²SCAN+rVV10": {"surface_cell_ang": [[12.58, 0.0], [-6.29, 10.89]], "flat": {"shape": "planar", "raised_atoms": 0, "distances_between_neighbours_ang": [2.5, 2.53, 2.53], "each_atom's_nearest_in_the_slab_ang": ["H 2.63, H 2.64", "O 2.12", "H 2.50, H 2.58"], "heights_over_the_clean_slab's_highest_atom_but_H_ang": [3.06, 1.89, 3.05], "largest_move_of_a_slab_atom_but_H_ang": 0.11, "bader_charge_e": -0.03, "atoms'_Hirshfeld_moments_muB": [0.5, 0.9, 0.5], "moment_of_the_cell_muB": 2.0, "highest_filled_and_lowest_empty_level_on_the_mesh_from_the_vacuum_eV": [-4.55, -3.63], "binding_within_the_cluster_lifted_off_and_frozen_eV": 4.2, "binding_of_that_frozen_cluster_to_the_slab_eV": 1.78, "distance_to_its_periodic_image_ang": 10.1, "atoms_from_its_middle_ang": ["Pd -0.33 1.35 0.39", "Pd -0.95 -0.80 -0.77", "Pd 1.28 -0.55 0.38"], "nearest_slab_atoms_ang": ["O -0.46 -0.21 -2.75", "H 2.35 0.10 -1.78", "H -3.10 -0.07 -1.86", "H 1.52 -1.90 -1.81", "H 0.30 0.42 -2.73", "H -1.73 1.56 -1.82", "H 0.68 2.42 -1.80", "H -0.70 -3.25 -1.90", "O -1.20 -2.85 -2.62", "O -3.07 -0.61 -2.66", "Al -0.09 -1.78 -3.62", "O 1.42 -2.21 -2.72", "O 2.30 0.25 -2.74"]}, "heaped": {"shape": "planar", "raised_atoms": 1, "distances_between_neighbours_ang": [2.44, 2.45, 2.6], "each_atom's_nearest_in_the_slab_ang": ["H 2.34, O 2.38, H 2.47, H 2.55", "H 3.65", "H 2.17, O 2.28, H 2.48"], "heights_over_the_clean_slab's_highest_atom_but_H_ang": [2.15, 4.21, 2.13], "largest_move_of_a_slab_atom_but_H_ang": 0.09, "bader_charge_e": -0.04, "atoms'_Hirshfeld_moments_muB": [0.3, 0.0, -0.2], "moment_of_the_cell_muB": 0.0, "highest_filled_and_lowest_empty_level_on_the_mesh_from_the_vacuum_eV": [-4.71, -4.06], "binding_within_the_cluster_lifted_off_and_frozen_eV": 4.2, "binding_of_that_frozen_cluster_to_the_slab_eV": 1.91, "distance_to_its_periodic_image_ang": 10.2, "atoms_from_its_middle_ang": ["Pd -0.99 -0.86 -0.68", "Pd 0.01 0.02 1.38", "Pd 0.98 0.84 -0.70"], "nearest_slab_atoms_ang": ["H -0.72 1.22 -1.99", "O 1.70 1.51 -2.76", "H -1.07 -0.90 -3.02", "O -1.81 -1.51 -2.82", "H 1.15 -1.27 -1.99", "H -3.11 0.25 -1.99", "H 2.45 2.14 -2.73", "H 0.29 3.29 -1.97", "O -0.86 1.13 -2.96", "O 0.97 -1.10 -2.92", "H 0.24 -3.29 -1.98", "H 3.79 -0.27 -1.97", "Al 2.12 0.01 -3.76"]}}, "lone_adatom": {"binding_against_the_free_atom_eV": {"r²SCAN+rVV10": 1.38, "PBEsol": 1.33, "rev-vdW-DF2": 1.22}, "in_r²SCAN+rVV10": {"each_atom's_nearest_in_the_slab_ang": ["O 2.10, H 2.29, H 2.34"], "heights_over_the_clean_slab's_highest_atom_but_H_ang": [2.05], "largest_move_of_a_slab_atom_but_H_ang": 0.06, "bader_charge_e": -0.04, "atoms'_Hirshfeld_moments_muB": [0.0], "moment_of_the_cell_muB": 0.0, "highest_filled_and_lowest_empty_level_on_the_mesh_from_the_vacuum_eV": [-4.02, -2.22]}}, "free_atom's_unpaired_electrons": {"r²SCAN+rVV10": 0.0, "PBEsol": 0.0, "rev-vdW-DF2": 0.0, "HSE06+D3(BJ)": 0.0}, "bulk_metal_cohesive_energy_eV": {"r²SCAN+rVV10": 4.44, "PBEsol": 4.44, "rev-vdW-DF2": 4.02}, "clean_slab_in_r²SCAN+rVV10": {"band_edges_from_the_vacuum_on_a_3x3_mesh_through_Gamma_eV": [-5.57, -0.57]}, "other_runs": "Those of the lone adatom, the clean slab and the other references are in this pair's record of two atoms, and each smaller cluster's in its own.", "notes_on_the_results": {"doubts": ["The program questioned the state or energy of the lone adatom in HSE06+D3(BJ) (dispersion_reference_change)."]}, "run_times": ["relaxations with a learned potential, and not DFT, 4 runs (157 atoms): 1 to 15 s each on one shared H100.", "search for a cluster's structures on the learned potential PET-MAD-S v1.6.0 (157 atoms): 694 s on 8 vCPUs (Intel Xeon).", "search for a cluster's structures on the learned potential PET-OMat-S v1.0.0 (157 atoms): 1,404 s on 8 vCPUs (Intel Xeon).", "r²SCAN+rVV10 points of a first look at a cluster, in the DFT code, 5 runs (157 atoms): 251 to 716 s each on 8 vCPUs (AMD EPYC 9755, Intel Xeon).", "r²SCAN+rVV10 points of a first look at a cluster (first steps chosen on PET-MAD-S v1.6.0, corrected to them), in the DFT code, 6 runs (157 atoms): 152 to 566 s each on 8 vCPUs (AMD EPYC, AMD EPYC 9755, Intel Xeon).", "r²SCAN+rVV10 points of a first look at a cluster (first steps chosen on PET-OMat-S v1.0.0, corrected to them), in the DFT code, 5 runs (157 atoms): 169 to 471 s each on 8 vCPUs (AMD EPYC, AMD EPYC 9755, Intel Xeon).", "r²SCAN+rVV10 points that relax a cluster (first steps chosen on PET-MAD-S v1.6.0, corrected to them), in the DFT code, 5 runs (157 atoms): 90 to 149 s each on 8 vCPUs (AMD EPYC 9755, Intel Xeon).", "r²SCAN+rVV10 points that relax a cluster (first steps chosen on PET-OMat-S v1.0.0, corrected to them), in the DFT code (157 atoms): 639 s on 8 vCPUs (AMD EPYC 9755).", "r²SCAN+rVV10 points that relax a cluster, in the DFT code, 2 runs (157 atoms): 109 to 440 s each on 8 vCPUs (AMD EPYC 9755, Intel Xeon).", "r²SCAN+rVV10 points that relax a cluster, with the search for lower states (first steps chosen on PET-MAD-S v1.6.0, corrected to them), in the DFT code, 3 runs (157 atoms): 1,109 to 1,573 s each on 16 vCPUs (Intel Xeon, Intel Xeon 6975P-C).", "r²SCAN+rVV10 points that relax a cluster, with the search for lower states, in the DFT code, 2 runs (157 atoms): 1,470 to 2,467 s each on 16 vCPUs (Intel Xeon).", "PBEsol points that relax a cluster, with the search for lower states (first steps chosen on PET-MAD-S v1.6.0, corrected to them), in the DFT code, 2 runs (157 atoms): 337 to 398 s each on 16 vCPUs (AMD EPYC).", "rev-vdW-DF2 points that relax a cluster, with the search for lower states (first steps chosen on PET-MAD-S v1.6.0, corrected to them), in the DFT code, 2 runs (157 atoms): 792 to 1,308 s each on 16 vCPUs (Intel Xeon).", "r²SCAN+rVV10 single points of a cluster lifted off its slab, with the search for lower states, in the DFT code, 2 runs (3 atoms): 307 to 648 s each on 8 vCPUs (AMD EPYC, Intel Xeon)."]}